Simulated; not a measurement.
{"material": "P4/mcc TaTe₄(100) on Pm-3m BaZrO₃(100)", "family": "metals on semiconductors and insulators", "design": {"substrate": "BaZrO3", "film": "TaTe4", "fit": 1}, "method": "One abrupt interface between two stoichiometric slabs in vacuum, at 0 K, with the film strained to the substrate. Indices are on the axes of each space group's standard setting. Each crystal was relaxed beforehand in r²SCAN+rVV10 in VASP. The learned potential PET-MAD ranked its faces and endings, and with D3 chose the arrangement, and but for magnetic metals and some other magnets set the film's thinning and inner displacements and each slab's far face, which DFT holds as they are. r²SCAN+rVV10 in our DFT code (PAW, 480 eV, dipole correction) relaxed up to 6 Å on each side of the interface, and the same atoms of each slab alone, for up to three pairs of endings. The values are those of the pair with the highest work of separation less the cost of its two cuts, which is the potential's less what the bare slabs gain in DFT. Band edges are those of the unstrained bulk crystals in HSE06, plus any spin–orbit shift from r²SCAN in VASP, lined up by the atoms' potentials in each slab's middle, and followed to the interface along any field there.", "check_against_measurements": {"summary": "The barriers were compared with published measurements on 249 pairs, whatever face was measured and with a pair's two barriers related by its measured gap, and were 0.45 eV off for electrons and 0.53 for holes (root mean square), with the largest misses on wide gaps. Their differences between two substrates under one metal beat predicting none, though for electrons only narrowly without the gaps of over 5 eV, but those between two metals on one substrate didn't: they were 0.44 eV off against 0.38, though 70% of those measured at 0.2 eV or more had the right sign. The works were compared with those of 62 pairs, mostly from liquid drops on ceramics or glass and then raised by 28% (the median by which the solid metals' calculated surface energies exceed their liquids' measured surface tensions), and were 0.76 J/m² too high on average, most of all on nitrides, SiC and diamond, and their differences were worse than predicting none (1.04 against 0.54 J/m²). The dipole is unchecked. Where two metals' barriers were calculated to differ by 0.65 eV or more, the measured difference was typically a third of that, so a ranking of metals is the calculation's, and may not hold in real contacts. The 25 electron barriers that were calculated at 0.6 eV or less, with 1.5 eV or more for holes, were 0.5 eV too low on average. About a fifth of the library was added after this comparison: most of its magnets, ordered alloys and semimetals, every crystal of over 24 atoms, and those with Pr, Nd or a noble gas. Eleven electron barriers with those metals, seven of them Cr's, were then 0.77 eV off, or 0.43 without Cr on BN, which was 2.2 eV too low. Three more were stopped unfinished.", "properties": {"electron barrier": {"bar": "missed, with an error in a change of substrate of 0.63 eV, against a bar of 0.40 and 1.31 for predicting no change", "least_change_taken_as_resolved": "0.65 eV"}, "hole barrier": {"bar": "missed, with an error in a change of substrate of 0.80 eV, against a bar of 0.40 and 1.71 for predicting no change", "least_change_taken_as_resolved": "0.8 eV"}}, "failed": {"a barrier's change between two metals on one substrate": "an error of 0.44 eV, against a bar of 0.40 and 0.38 for predicting no change", "work of separation": "an error in a change of 1.04 J/m², against a bar of 0.45 and 0.54 for predicting no change"}}, "known_limit": "Against measurements of liquid metals on crystals with a gap, this method's works of separation did worse than predicting no change. They are those of ideal, clean faces, and can be many times the measured ones, above all on diamond, SiC and nitrides.", "warnings": ["Nothing tests how far the two crystals would react in time, or whether this interface could be grown. Other faces, endings or oxygen contents can give very different values."], "substrate": {"formula": "BaZrO3", "space_group": "Pm-3m", "lattice_lengths_A": [4.195, 4.195, 4.195], "face": "(100)", "cells_in_the_ending": 1, "outer_planes_before_relaxing": "ZrO₂, BaO at 2.1 Å", "on_the_relaxed_bare_face": "each element's outermost atom lies at a depth of 0.0 Å for O, 0.0 Å for Zr and 1.9 Å for Ba", "hse06_gap_eV": 4.68, "r2scan_rvv10_gap_without_spin_orbit_coupling_eV": 3.74, "spin_orbit_coupling_included": true, "bare_ionisation_energy_eV": 6.45, "bare_electron_affinity_eV": 1.77}, "film": {"formula": "TaTe4", "space_group": "P4/mcc", "lattice_lengths_A": [6.552, 6.552, 6.866], "face": "(100)", "cells_in_the_ending": 1, "outer_planes_before_relaxing": "Te₂, Te₂ at 1.2 Å, Ta₂ at 2.1 Å", "on_the_relaxed_bare_face": "each element's outermost atom lies at a depth of 0.0 Å for Te and 2.2 Å for Ta", "note": "The lattice lengths are the unstrained crystal's, and the bare levels the strained film's.", "bare_work_function_eV": 4.86}, "fit": "2 cells of TaTe₄(100) on 5 of BaZrO₃(100), with [01-1] along [012], in 88.0 Å² and 165 atoms; the film is strained by +1.2% and −3.4% in the plane and +0.1% along its normal", "values": {"electron_barrier_eV": 3.02, "hole_barrier_eV": 1.66, "work_of_separation_J_per_m2": 0.39, "shortest_distance_across_A": 3.2, "interface_dipole_eV": 0.07}, "standard_errors": {}, "definitions": {"electron_barrier_eV": "The substrate's conduction edge less the Fermi level.", "hole_barrier_eV": "The Fermi level less the substrate's valence edge.", "work_of_separation_J_per_m2": "The energy to part the interface into two relaxed slabs, with the film still strained.", "shortest_distance_across_A": "The shortest distance between an atom of the substrate and one of the film.", "interface_dipole_eV": "How far joining raises the film's levels against the substrate's, from where a common vacuum level puts them."}, "search": ["the learned potential PET-MAD, with D3's dispersion, relaxed 32 placings of 2 pairs of endings, and has a work of separation of 0.49 J/m² for this one", "BaZrO₃ ends, before relaxing and in one cell of its face, in ZrO₂, BaO at 2.1 Å", "TaTe₄ ends, before relaxing and in one cell of its face, in Te₂, Te₂ at 1.2 Å, Ta₂ at 2.1 Å"], "other_endings": ["in the same DFT with BaZrO₃ ending in BaO, ZrO₂ at 2.1 Å, which ranks 0.05 J/m² behind: electron barrier 3.87 eV, hole barrier 0.81 eV, dipole +0.81 eV and work of separation 0.35 J/m², with a bare ionisation energy of 4.85 eV for BaZrO₃ and Te–O nearest across (its joined cell's furthest atom, of Te, moved 0.42 Å; less sure, for a field in a slab)"], "bonding": "shortest distance across 3.20 Å (Te–O, the film's atom first); contacts within 1.17 times their covalent radii and 0.7 Å of both atoms' shortest: Te–Zr 4.5 per nm² at 3.24–3.43 Å", "structure": {"cell_A": [[4.195, 8.389, 0.0], [-8.389, 4.195, 0.0], [0.0, 0.0, 46.08]], "symbols": "Ba O Zr O O Ba O Zr O O Ba O Zr O O Ba O Zr O O Ba O Zr O O Ba O Zr O O Ba O Zr O O Ba O Zr O O Ba O Zr O O Ba O Zr O O Ba O Zr O O Ba O Zr O O Ba O Zr O O Ba O Zr O O Ba O Zr O O Ba O Zr O O Ba O Zr O O Ba O Zr O O Ba O Zr O O Ba O Zr O O Ba O Zr O O Ba O Zr O O Ba O Zr O O Ba O Zr O O Ba O Zr O O Te Te Te Te Ta Ta Te Te Te Te Te Te Te Te Ta Ta Te Te Te Te Te Te Te Te Ta Ta Te Te Te Te Te Te Te Te Ta Ta Te Te Te Te", "substrate_atoms": 125, "positions_from_the_learned_potential_A": [[-4.19, 4.2, 6.98], [-2.11, 6.29, 6.83], [-2.1, 6.29, 8.87], [-4.2, 6.29, 8.89], [-2.1, 4.19, 8.89], [-4.19, 4.19, 11.04], [-2.1, 6.29, 11.02], [-2.1, 6.29, 13.11], [-4.19, 6.29, 13.11], [-2.1, 4.19, 13.11], [-4.19, 4.19, 15.21], [-2.1, 6.29, 15.21], [-2.1, 6.29, 17.3], [-4.19, 6.29, 17.3], [-2.1, 4.19, 17.3], [-4.19, 4.19, 19.4], [-2.1, 6.29, 19.4], [-2.09, 6.3, 21.49], [-4.19, 6.29, 21.49], [-2.11, 4.2, 21.47], [-4.18, 4.19, 23.67], [-2.05, 6.33, 23.6], [-2.09, 6.3, 25.6], [-4.19, 6.3, 25.48], [-2.08, 4.19, 25.51], [-4.19, 8.39, 6.98], [-2.11, 10.48, 6.83], [-2.1, 10.49, 8.87], [-4.2, 10.48, 8.89], [-2.1, 8.39, 8.89], [-4.19, 8.39, 11.04], [-2.1, 10.49, 11.02], [-2.1, 10.49, 13.11], [-4.19, 10.49, 13.11], [-2.1, 8.39, 13.11], [-4.19, 8.39, 15.21], [-2.1, 10.49, 15.21], [-2.1, 10.49, 17.3], [-4.19, 10.49, 17.3], [-2.1, 8.39, 17.3], [-4.19, 8.39, 19.4], [-2.1, 10.49, 19.4], [-2.1, 10.49, 21.48], [-4.19, 10.49, 21.47], [-2.1, 8.39, 21.46], [-4.2, 8.39, 23.67], [-2.1, 10.49, 23.59], [-2.1, 10.49, 25.58], [-4.19, 10.47, 25.49], [-2.09, 8.39, 25.62], [-8.38, 4.2, 6.98], [-6.3, 6.29, 6.83], [-6.29, 6.29, 8.87], [-0.0, 2.09, 8.89], [-6.29, 4.19, 8.89], [-4.19, 12.58, 11.04], [-6.29, 6.29, 11.02], [-6.29, 6.29, 13.11], [-0.0, 2.1, 13.11], [-6.29, 4.19, 13.11], [0.0, 0.0, 15.21], [-6.29, 6.29, 15.21], [-6.29, 6.29, 17.3], [-0.0, 2.1, 17.3], [-6.29, 4.19, 17.3], [0.0, 0.0, 19.4], [-6.29, 6.29, 19.4], [-6.3, 6.29, 21.49], [0.0, 2.1, 21.44], [-6.29, 4.19, 21.46], [4.18, 8.38, 23.67], [-6.34, 6.26, 23.6], [-6.3, 6.28, 25.6], [0.0, 2.1, 25.63], [-6.3, 4.2, 25.62], [0.01, 4.2, 6.98], [2.09, 6.29, 6.83], [2.1, 6.29, 8.87], [-0.0, 6.29, 8.89], [2.1, 4.19, 8.89], [0.0, 4.19, 11.04], [2.1, 6.29, 11.02], [2.1, 6.29, 13.11], [0.0, 6.29, 13.11], [2.1, 4.19, 13.11], [-0.0, 4.19, 15.21], [2.1, 6.29, 15.21], [2.1, 6.29, 17.3], [0.0, 6.29, 17.3], [2.1, 4.19, 17.3], [-0.0, 4.19, 19.4], [2.1, 6.29, 19.4], [2.09, 6.29, 21.5], [-0.0, 6.28, 21.44], [-6.28, 8.38, 21.48], [0.0, 4.19, 23.67], [2.06, 6.3, 23.58], [2.08, 6.29, 25.61], [-0.0, 6.3, 25.63], [2.08, 4.21, 25.51], [0.01, 8.39, 6.98], [-2.11, 2.09, 6.83], [-2.1, 2.1, 8.87], [-0.0, 10.48, 8.89], [2.1, 8.39, 8.89], [0.0, 8.39, 11.04], [-2.1, 2.1, 11.02], [-2.1, 2.1, 13.11], [0.0, 10.49, 13.11], [2.1, 8.39, 13.11], [-0.0, 8.39, 15.21], [-2.1, 2.1, 15.21], [-2.1, 2.1, 17.3], [0.0, 10.49, 17.3], [2.1, 8.39, 17.3], [-0.0, 8.39, 19.4], [-2.1, 2.1, 19.4], [-2.09, 2.1, 21.5], [0.0, 10.48, 21.47], [2.1, 8.39, 21.46], [0.01, 8.4, 23.67], [-2.06, 2.09, 23.58], [-2.08, 2.1, 25.62], [-4.2, 2.12, 25.48], [2.1, 8.39, 25.49], [-2.06, 1.77, 39.25], [2.02, 6.62, 39.25], [-6.75, 7.19, 38.11], [-1.66, 5.39, 38.11], [2.08, 8.39, 37.02], [-5.26, 9.44, 37.02], [-0.56, 2.26, 36.14], [0.52, 6.12, 36.14], [-5.72, 7.54, 34.9], [-2.72, 5.04, 34.89], [-1.71, 1.87, 32.82], [1.66, 6.5, 32.82], [-6.85, 7.15, 31.58], [-1.59, 5.42, 31.58], [2.07, 8.38, 30.67], [-5.29, 9.43, 30.67], [-0.59, 2.25, 29.63], [0.54, 6.13, 29.63], [-5.34, 7.64, 28.5], [-3.11, 4.93, 28.49], [-4.16, 8.06, 39.25], [-4.27, 4.52, 39.25], [-0.46, 9.29, 38.11], [-3.76, 11.68, 38.11], [-4.21, 6.29, 37.02], [-3.16, 3.15, 37.02], [-2.66, 8.56, 36.14], [-5.77, 4.02, 36.14], [0.58, 9.63, 34.9], [-4.82, 11.33, 34.89], [-3.82, 8.18, 32.82], [-4.62, 4.39, 32.82], [-0.54, 9.27, 31.55], [-3.7, 11.69, 31.56], [-4.22, 6.29, 30.71], [-3.15, 3.15, 30.67], [-2.71, 8.53, 29.59], [-5.73, 4.03, 29.59], [0.9, 9.73, 28.46], [3.26, 7.03, 28.47]], "relaxed_positions_A": [[-4.19, 4.2, 6.98], [-2.11, 6.29, 6.83], [-2.1, 6.29, 8.87], [-4.2, 6.29, 8.89], [-2.1, 4.19, 8.89], [-4.19, 4.19, 11.04], [-2.1, 6.29, 11.02], [-2.1, 6.29, 13.11], [-4.19, 6.29, 13.11], [-2.1, 4.19, 13.11], [-4.19, 4.19, 15.21], [-2.1, 6.29, 15.21], [-2.1, 6.29, 17.3], [-4.19, 6.29, 17.3], [-2.1, 4.19, 17.3], [-4.19, 4.19, 19.4], [-2.1, 6.29, 19.4], [-2.1, 6.3, 21.48], [-4.19, 6.29, 21.49], [-2.1, 4.2, 21.49], [-4.18, 4.19, 23.67], [-2.08, 6.32, 23.6], [-2.09, 6.31, 25.59], [-4.2, 6.29, 25.58], [-2.08, 4.19, 25.56], [-4.19, 8.39, 6.98], [-2.11, 10.48, 6.83], [-2.1, 10.49, 8.87], [-4.2, 10.48, 8.89], [-2.1, 8.39, 8.89], [-4.19, 8.39, 11.04], [-2.1, 10.49, 11.02], [-2.1, 10.49, 13.11], [-4.19, 10.49, 13.11], [-2.1, 8.39, 13.11], [-4.19, 8.39, 15.21], [-2.1, 10.49, 15.21], [-2.1, 10.49, 17.3], [-4.19, 10.49, 17.3], [-2.1, 8.39, 17.3], [-4.19, 8.39, 19.4], [-2.1, 10.49, 19.4], [-2.1, 10.49, 21.47], [-4.2, 10.49, 21.49], [-2.1, 8.39, 21.48], [-4.21, 8.39, 23.67], [-2.1, 10.49, 23.6], [-2.1, 10.49, 25.58], [-4.19, 10.47, 25.56], [-2.09, 8.39, 25.65], [-8.38, 4.2, 6.98], [-6.3, 6.29, 6.83], [-6.29, 6.29, 8.87], [-0.0, 2.09, 8.89], [-6.29, 4.19, 8.89], [-4.19, 12.58, 11.04], [-6.29, 6.29, 11.02], [-6.29, 6.29, 13.11], [0.0, 2.1, 13.11], [-6.29, 4.19, 13.11], [0.0, 0.0, 15.21], [-6.29, 6.29, 15.21], [-6.29, 6.29, 17.3], [0.0, 2.1, 17.3], [-6.29, 4.19, 17.3], [0.0, 0.0, 19.4], [-6.29, 6.29, 19.4], [-6.29, 6.29, 21.48], [0.0, 2.1, 21.47], [-6.29, 4.19, 21.48], [4.18, 8.38, 23.66], [-6.31, 6.26, 23.6], [-6.3, 6.27, 25.59], [0.0, 2.09, 25.63], [-6.3, 4.19, 25.65], [0.01, 4.2, 6.98], [2.09, 6.29, 6.83], [2.1, 6.29, 8.87], [-0.0, 6.29, 8.89], [2.1, 4.19, 8.89], [0.0, 4.19, 11.04], [2.1, 6.29, 11.02], [2.1, 6.29, 13.11], [0.0, 6.29, 13.11], [2.1, 4.19, 13.11], [0.0, 4.19, 15.21], [2.1, 6.29, 15.21], [2.1, 6.29, 17.3], [0.0, 6.29, 17.3], [2.1, 4.19, 17.3], [0.0, 4.19, 19.4], [2.1, 6.29, 19.4], [2.09, 6.29, 21.48], [-0.0, 6.29, 21.47], [-6.29, 8.39, 21.49], [-0.0, 4.19, 23.66], [2.07, 6.29, 23.59], [2.08, 6.29, 25.59], [-0.0, 6.3, 25.63], [2.08, 4.2, 25.56], [0.01, 8.39, 6.98], [-2.11, 2.09, 6.83], [-2.1, 2.1, 8.87], [-0.0, 10.48, 8.89], [2.1, 8.39, 8.89], [0.0, 8.39, 11.04], [-2.1, 2.1, 11.02], [-2.1, 2.1, 13.11], [0.0, 10.49, 13.11], [2.1, 8.39, 13.11], [0.0, 8.39, 15.21], [-2.1, 2.1, 15.21], [-2.1, 2.1, 17.3], [0.0, 10.49, 17.3], [2.1, 8.39, 17.3], [0.0, 8.39, 19.4], [-2.1, 2.1, 19.4], [-2.1, 2.1, 21.48], [0.0, 10.49, 21.49], [2.1, 8.39, 21.48], [0.01, 8.4, 23.66], [-2.07, 2.1, 23.59], [-2.08, 2.1, 25.59], [-4.2, 2.12, 25.55], [2.1, 8.39, 25.54], [-2.05, 1.76, 39.48], [2.03, 6.61, 39.48], [-6.74, 7.19, 38.34], [-1.66, 5.39, 38.34], [2.09, 8.39, 37.25], [-5.25, 9.44, 37.25], [-0.56, 2.26, 36.36], [0.53, 6.12, 36.37], [-5.71, 7.53, 35.13], [-2.72, 5.03, 35.12], [-1.73, 1.86, 32.93], [1.69, 6.51, 32.92], [-6.82, 7.16, 31.7], [-1.61, 5.4, 31.69], [2.08, 8.38, 30.76], [-5.27, 9.43, 30.76], [-0.6, 2.24, 29.72], [0.56, 6.13, 29.72], [-5.28, 7.67, 28.53], [-3.15, 4.89, 28.52], [-4.15, 8.06, 39.48], [-4.26, 4.52, 39.48], [-0.45, 9.28, 38.34], [-3.76, 11.68, 38.34], [-4.21, 6.29, 37.25], [-3.16, 3.14, 37.25], [-2.65, 8.55, 36.36], [-5.77, 4.02, 36.37], [0.58, 9.63, 35.13], [-4.81, 11.33, 35.12], [-3.84, 8.17, 32.93], [-4.59, 4.39, 32.93], [-0.51, 9.27, 31.69], [-3.72, 11.69, 31.69], [-4.22, 6.28, 30.78], [-3.16, 3.14, 30.76], [-2.69, 8.52, 29.7], [-5.74, 4.04, 29.7], [0.93, 9.74, 28.52], [3.23, 7.02, 28.52]], "largest_force_eV_per_A": 0.014}, "run_times": ["structure search with the learned potential PET-MAD and D3 (165 atoms): 355 s on 16 vCPUs (AMD EPYC).", "r²SCAN+rVV10 potentials and edges of a bulk crystal in our DFT code (5 atoms): 5 s on 16 vCPUs (AMD EPYC).", "HSE06 band edges of a bulk crystal in our DFT code (5 atoms): 5 s on 16 vCPUs (AMD EPYC).", "r²SCAN+rVV10 relaxation of a slab in our DFT code, 5 runs (40 to 165 atoms): 41 to 753 s each on 16 vCPUs (AMD EPYC, Intel Xeon).", "r²SCAN+rVV10 single point of a slab in our DFT code, 5 runs (40 to 165 atoms): 45 to 875 s each on 16 vCPUs (AMD EPYC, Intel Xeon)."]}